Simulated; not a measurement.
{"film": "amorphous In–Ga–Zn oxide (In:Ga:Zn = 3:1:2)", "defect": "a doubly ionised oxygen vacancy", "series": "Oxygen vacancies in whole cells of amorphous In–Ga–Zn oxides, from film to film", "method": "Plane-wave PAW DFT in our DFT code, at the one k-point (¼, ¼, ¼) and at the film's own fixed lattice. r²SCAN found the structures, with the middle of a smooth cutoff at 330 eV in the searches and then at 540 eV. HSE06, DD-PBE0 and HISS are single points at those structures, at 510 eV. DD-PBE0 has 1/ε∞ = 0.26 of exact exchange, by the film's calculated ε∞, and HISS is a double range-separated hybrid. An even number of electrons was relaxed without spin, and then tested for a lower magnetic state in r²SCAN, but not in the hybrids. \"HSE06, relaxed\" has each structure converged again in HSE06. The search alone was at the k-point (½, ½, ½). A site is named by the metals about its O in the perfect film. A vacancy's site is the O's place that is left over when all O are matched to those by the least movement. The vacancy was relaxed at every O, and again with each near O halfway into it. Further starts came from a learned potential, which relaxed nine hard shakes at every O, and annealed the 16 lowest sites for 16 ps at up to 900 K. The neutral vacancy was relaxed at every O and about the lowest ionised forms, with metals drawn together, but had no anneal of its own, which may raise the level. A neutral form counts only if it keeps its electrons, though one that gives them to the conduction band may lie lower. A minimum or a hop wasn't kept if its atoms that move over 0.5 Å (16 or more, for a neutral form) form a chain across the cell, and so join their own images. A glass can relax for good when it's disturbed. So at low or limiting minima the defect was undone and the film relaxed, and any gain of over 0.05 eV was added back there, and at each minimum that is nearer to that film than to the first. That test can miss a gain, so a low site may still owe some of its depth to one. It can also find a gain that a form hadn't taken, which puts that form too high. A vacancy's O was put back in its own place and in other holes, 24 of them for the lowest sites. Hops between those minima were then tried in rounds, the likeliest to carry the flow first, by nudged elastic bands, and each saddle was converged and relaxed down both sides. It gets the lesser of their gains, and lies no lower than either. A converged elastic band also joins its own ends, at its top, and a low one that failed to was run longer, with twice the images. A band can step over a narrow saddle or a gain, or pass through a minimum or a hop that spans the cell, and so may join its ends too low. A minimum's chain across the cell was counted from the first film. But once the search had ended, up to two refused minima of charge +2 were tested further, if they lay over 0.05 eV under the lowest and had no chain as counted from a film that had relaxed for good. Each was kept if it stayed that low after more tests for a gain, and also after allowing for its change against plain vacancies in a cell four times as large. A gain that those tests found was also added back at any kept minimum that is nearer to its film than to every earlier one. The long-range barrier is the top of the lowest way that was found from a site to its own periodic image, over the cell's lowest site, without the zero-point energy. The diffusivity D is that of one defect in equilibrium on the whole periodic network, as the mean of three axes. The search aims at the lowest way in any direction, so D is often that of one channel, which repeats from cell to cell. Rates are from harmonic transition-state theory with quantum modes and no thermal expansion, times Skodje and Truhlar's tunnelling factor for a parabolic barrier. A prefactor is one saddle's rate divided by exp(−barrier/kT), so it includes the zero-point energy, which the barrier leaves out. Every method's rate has r²SCAN's prefactor, in which any other mode within 15 cm⁻¹ of zero counts as 15. The modes are the whole cell's, at the search's settings. A site's share of the time includes its vibrations' free energy, and a rate from the lowest site counts only for that site's share. Only the sites and saddles that matter most were converged at 540 eV, and have their own hybrids and modes. The rest keep the search's energies, moved as those moved on average, though a hybrid can reorder them by a few tenths of an eV. A linear fit of ours, of the hybrids' energies to interatomic distances, then picked any further minima of charge +2 that a hybrid might put under the lowest, and up to three of those were converged too. One was passed over if it lay in another relaxed film, or if its own or a neighbour's undoing showed a gain in r²SCAN, or by that fit one of over half its depth in a hybrid. No value is the fit's. It also picked saddles to converge, where their assumed heights made a hybrid's way across seem too low or too high. A step's free energy is never taken as lower than that of either end. Where unconverged minima more than halved D in that way, the weightiest were converged too. A missed hop would make D too low, and a missed deeper site too high. A real film also has rarer and deeper sites than one cell, and other defects that trap, so fewer defects should move more slowly there. A formation energy has the Fermi level at the same method's conduction edge, with the atoms at rest, counts O from ½O₂ and H from ½H₂, and has Kumagai and Oba's correction for a charge's images, as the mean over the cell's converged structures at that charge. The level is the Fermi level at which the lowest forms that were found at the two charges tie, wherever they lie in the cell. It's counted from that edge, so one in the gap is negative. D is the vacancy's, as the net flow of O that it carries, and not a tracer's. D at the edge is for the Fermi level at the conduction edge, if the ionised vacancy freely becomes the cell's lowest neutral one, which is assumed not to move. That one's hops would raise it, and a lower neutral form would lower it. It leaves out the charge +1, and the change in vibrations between those two. In, Ga and Zn count as bonded to O within 2.65, 2.35 and 2.5 Å, and to H within 2.45, 2.2 and 2.25. A bond to O is broken or made if it passes that by 0.15 Å on both sides.", "film's_making": "The film is modelled by 7 cubic, periodic and stoichiometric cells of 168 atoms, with no surface and no hydrogen of their own. A learned potential cooled each from a melt, at 10 K/ps from 1,900 to 700 K, at no pressure. 1 more of this film's cells was dropped for beginning to crystallise. r²SCAN relaxed the cells to zero pressure, though a cube keeps a shear stress of about 1 GPa, and aged them: it put a vacancy (neutral, and +2) or a proton at each O, or a hydride beside each metal atom, relaxed, undid that and relaxed again, and kept any form that was over 0.04 eV lower with no O–O or metal–metal bond. A wider search can still find lower ones. A sputtered or ALD film isn't made so, and its structure may differ.", "known_errors": "An ionised vacancy's change fills much of so small a cell, so one cell's figures are rough. In six cells of different compositions, r²SCAN's search went on with more starts at every O, about 65% more hops and a longer anneal at 1,000 K. That found a lower way across in three, by 0.10 to 0.32 eV, and moved the barrier by 0.13 eV (root mean square; 9%) and D at 300 °C by 0.9 of a decade. In 12 cells the lowest site and the two weightiest saddles were converged again in a cell eight times as large, in r²SCAN at the lower cutoff and with no new search. The heights of 19 saddles moved by 0.27 eV (root mean square; 19% of the mean barrier), and by up to 0.8, while 5 didn't converge. None of those cells was of lowered density. A minimum that is nearer to several relaxed films than to the first takes the greatest of their gains, which may be too much. At the search's own sites every method takes r²SCAN's gain, which the lowest has in about a third of the cells. Some of a site's depth in a hybrid may be a gain of the film's that r²SCAN lacks. The remaining tests were of single hops in such films. At the full cutoff and with opposite finite differences, 12 hops' r²SCAN prefactors moved by 0.08 of a decade (root mean square; 20%), but the harmonic approximation itself wasn't tested. At the same structures, 31 r²SCAN barriers differed in VASP by 0.05 eV (root mean square; 6%). Against the RPA at the same structures, 36 barriers of defects with H were on average 12% lower in r²SCAN, and 7 to 8% in HSE06 and DD-PBE0, while HISS's scattered by 12%. For 24 of bare vacancies, the root mean square difference was 5% in HSE06 and DD-PBE0, 10% in r²SCAN and 14% in HISS.", "lab_check": "We found no measured barrier or rate that is known to be this defect's, so these values are unchecked. Models of films' anneals and transistors' drift that were built on like calculations have missed their tests against measurements.", "cell": {"name": "cell 3", "atoms": "In36 Ga12 Zn24 O96", "side_Å": 13.04, "film's_density_g/cm³": 6.19, "defects_per_cm³": "5e+20"}, "search": "696 relaxations and 630 tried hops gave 547 minima and 312 saddles that were kept. Of those, 7 sites and 14 tops were converged at 540 eV and kept, which in r²SCAN at 300 °C have 91% of the defect's time and 92% of the resistance. The main ones are given.", "lowest_sites": [{"site": "O 78 (InGa2Zn)", "film's_change": {"furthest_move": "O by 1.34 Å", "move_over_0.5_Å": "4 O, 1 In, 2 Zn and 1 Ga", "bonds_broken": "4 In–O and 2 Zn–O", "bonds_made": "3 In–O and 2 Zn–O"}, "over_the_lowest_eV": {"r²SCAN": 0.0, "HSE06": 0.06, "DD-PBE0": 0.07, "HISS": 0.19, "HSE06, relaxed": 0.07}, "share_of_the_defect's_time_in_r²SCAN": {"100 °C": "73%", "400 °C": "45%"}}, {"site": "O 78 (InGa2Zn)", "film's_change": {"furthest_move": "O by 0.99 Å", "move_over_0.5_Å": "4 O, 1 In and 1 Zn", "bonds_broken": "2 In–O and 1 Zn–O", "bonds_made": "1 In–O and 1 Zn–O"}, "over_the_lowest_eV": {"r²SCAN": 0.03, "HSE06": 0.01, "DD-PBE0": 0.0, "HISS": 0.0, "HSE06, relaxed": 0.03}, "share_of_the_defect's_time_in_r²SCAN": {"100 °C": "1%", "400 °C": "1%"}}, {"site": "O 78 (InGa2Zn)", "film's_change": {"furthest_move": "O by 1.36 Å", "move_over_0.5_Å": "7 O, 1 In, 4 Zn and 1 Ga", "bonds_broken": "5 In–O and 4 Zn–O", "bonds_made": "4 In–O and 4 Zn–O"}, "over_the_lowest_eV": {"r²SCAN": 0.05, "HSE06": 0.0, "DD-PBE0": 0.0, "HISS": 0.07, "HSE06, relaxed": 0.0}, "share_of_the_defect's_time_in_r²SCAN": {"100 °C": "3%", "400 °C": "4%"}}], "lowest_way_across_in_r²SCAN": {"steps": 24, "sites": "O 158 (InZn3), O 167 (InZn2), O 144 (In2Zn2), O 163 (In3Zn), O 93 (In4), O 156 (In3Zn), O 141 (In3Zn), O 96 (In3), O 108 (In3Zn), O 158 (InZn3)"}, "limiting_steps": [{"step": "O moves into the vacancy", "top": "a saddle", "sites": ["In3Zn", "In3Zn"], "O_moves_Å": 1.74, "film's_change": {"furthest_move": "O by 1.74 Å", "move_over_0.5_Å": "4 O and 1 In", "bonds_broken": "2 In–O and 1 Zn–O", "bonds_made": "1 In–O and 1 Zn–O"}, "moving_O's_metals": "Zn at 1.88 Å (4 O), In at 1.96 Å (5 O)", "atoms_within_3.5_Å_of_the_moving_O_xyz": "O 0.00 0.00 0.00; Zn -0.86 1.59 0.53; In 1.86 -0.62 -0.09; O -1.90 -2.24 -0.33; O -2.18 0.93 1.88; O 1.26 -2.01 -1.91; In -0.94 -2.62 1.42; O 2.79 0.83 -1.30; O 0.33 1.97 2.55; O 2.88 0.85 1.41; In 1.37 2.06 -2.23; O -1.76 2.81 -0.69; O 1.00 -2.42 2.20; O 1.51 3.13 -0.31", "imaginary_wavenumber_cm⁻¹": 137, "over_the_lowest_site_eV": {"r²SCAN": 1.33, "HSE06": 1.4, "DD-PBE0": 1.41, "HISS": 1.54, "HSE06, relaxed": 1.41}, "prefactor_from_r²SCAN's_lowest_site_THz": {"100 °C": 24.0, "200 °C": 24.0, "300 °C": 24.0, "400 °C": 24.0}, "share_of_the_network's_resistance_in_r²SCAN": {"100 °C": "63%", "400 °C": "32%"}, "notes": ["Here or in a minimum beside it the film itself has relaxed for good, for which 0.82 eV, from the search, was added to every method's energy."]}, {"step": "the film rearranges about the defect", "top": "a saddle", "sites": ["In3Zn"], "O_moves_Å": 1.57, "film's_change": {"furthest_move": "O by 1.57 Å", "move_over_0.5_Å": "5 O, 1 In and 2 Zn", "bonds_broken": "2 In–O, 2 Ga–O and 3 Zn–O", "bonds_made": "4 In–O and 2 Zn–O"}, "moving_O's_metals": "Zn at 1.89 Å (4 O), In at 2.14 Å (5 O)", "atoms_within_3.5_Å_of_the_moving_O_xyz": "O 0.00 0.00 0.00; Zn -0.05 0.17 -1.88; In -0.01 -1.32 1.68; Ga -2.41 0.99 -0.22; In 2.31 1.00 1.31; O -1.30 -0.02 2.57; O -1.74 1.40 -1.94; O 0.79 2.26 2.01; Ga -0.90 1.76 2.48; O 0.87 -2.96 0.80; O 1.93 -0.88 2.40; O -2.00 2.28 1.06; O -3.14 -0.67 -0.16; Zn -2.33 -2.35 -0.44", "imaginary_wavenumber_cm⁻¹": 144, "over_the_lowest_site_eV": {"r²SCAN": 1.23, "HSE06": 1.36, "DD-PBE0": 1.37, "HISS": 1.56, "HSE06, relaxed": 1.35}, "prefactor_from_r²SCAN's_lowest_site_THz": {"100 °C": 7.2, "200 °C": 6.9, "300 °C": 6.7, "400 °C": 6.6}, "share_of_the_network's_resistance_in_r²SCAN": {"100 °C": "11%", "400 °C": "29%"}, "notes": ["Here or in a minimum beside it the film itself has relaxed for good, for which 0.40 eV, from the search, was added to every method's energy."]}, {"step": "O moves into the vacancy", "top": "a saddle", "sites": ["In3Zn", "InZn3"], "O_moves_Å": 1.95, "film's_change": {"furthest_move": "O by 1.95 Å", "move_over_0.5_Å": "3 O, 1 Zn and 1 In", "bonds_broken": "2 In–O and 3 Zn–O", "bonds_made": "1 In–O and 1 Zn–O"}, "moving_O's_metals": "Zn at 1.87 Å (4 O), In at 2.04 Å (4 O)", "atoms_within_3.5_Å_of_the_moving_O_xyz": "O 0.00 0.00 0.00; Zn 1.73 0.52 -0.49; In -0.86 0.33 1.82; Zn -1.34 1.85 -1.69; In 1.87 -2.00 1.22; O 2.39 2.23 0.34; O 3.20 -0.77 0.18; O -1.39 -1.47 2.68; O 0.31 1.52 3.00; Zn 0.82 3.33 -0.25; O -2.56 1.49 1.81", "imaginary_wavenumber_cm⁻¹": 176, "over_the_lowest_site_eV": {"r²SCAN": 1.36, "HSE06": 1.39, "DD-PBE0": 1.41, "HISS": 1.62, "HSE06, relaxed": 1.41}, "prefactor_from_r²SCAN's_lowest_site_THz": {"100 °C": 250.0, "200 °C": 240.0, "300 °C": 230.0, "400 °C": 230.0}, "share_of_the_network's_resistance_in_r²SCAN": {"100 °C": "15%", "400 °C": "8%"}}, {"step": "O moves into the vacancy", "top": "a saddle", "sites": ["In3Zn", "In3"], "O_moves_Å": 2.47, "film's_change": {"furthest_move": "O by 2.47 Å", "move_over_0.5_Å": "1 O, 2 In and 1 Zn", "bonds_broken": "3 In–O", "bonds_made": "3 In–O and 1 Zn–O"}, "moving_O's_metals": "Zn at 1.89 Å (4 O), In at 2.23 Å (6 O), In at 2.31 Å (6 O)", "atoms_within_3.5_Å_of_the_moving_O_xyz": "O 0.00 0.00 0.00; Zn 0.05 -0.60 1.79; In 1.98 0.48 -0.90; In -0.62 -0.31 -2.20; O 0.59 1.59 -2.01; O -2.22 -1.32 -1.33; O 2.40 1.51 0.98; In -3.04 0.24 -0.44; O 1.36 -0.93 -2.65; In -0.76 2.89 -1.06; O 1.11 -2.28 2.13; O -2.21 1.39 -2.19", "imaginary_wavenumber_cm⁻¹": 55, "over_the_lowest_site_eV": {"r²SCAN": 1.23, "HSE06": 1.51, "DD-PBE0": 1.53, "HISS": 1.83, "HSE06, relaxed": 1.54}, "prefactor_from_r²SCAN's_lowest_site_THz": {"100 °C": 55.0, "200 °C": 46.0, "300 °C": 42.0, "400 °C": 40.0}, "share_of_the_network's_resistance_in_r²SCAN": {"100 °C": "1%", "400 °C": "5%"}, "sets_the_barrier_in": ["HSE06"]}, {"step": "O moves into the vacancy", "top": "a saddle", "sites": ["In3", "In3Zn"], "O_moves_Å": 1.91, "film's_change": {"furthest_move": "O by 1.91 Å", "move_over_0.5_Å": "5 O, 1 In and 1 Ga", "bonds_broken": "3 In–O and 1 Ga–O", "bonds_made": "1 In–O and 1 Zn–O"}, "moving_O's_metals": "Zn at 1.87 Å (3 O), In at 2.13 Å (5 O), In at 2.46 Å (6 O)", "atoms_within_3.5_Å_of_the_moving_O_xyz": "O 0.00 0.00 0.00; Zn 0.03 -0.79 1.70; In -0.19 -1.19 -1.75; In 2.25 0.65 -0.76; O 0.93 1.81 -1.80; In -2.66 0.53 -0.43; O -2.19 -1.09 -1.44; O 1.78 -0.86 -2.41; O 1.22 -2.14 2.27; In -0.17 3.24 -0.86; O 2.70 1.68 1.10; O -1.09 -0.58 3.22", "imaginary_wavenumber_cm⁻¹": 115, "over_the_lowest_site_eV": {"r²SCAN": 1.46, "HSE06": 1.51, "DD-PBE0": 1.51, "HISS": 1.59, "HSE06, relaxed": 1.52}, "prefactor_from_r²SCAN's_lowest_site_THz": {"100 °C": 1.8, "200 °C": 2.2, "300 °C": 2.5, "400 °C": 2.6}, "share_of_the_network's_resistance_in_r²SCAN": {"100 °C": "0%", "400 °C": "2%"}, "sets_the_barrier_in": ["DD-PBE0", "HISS", "HSE06, relaxed"]}, {"step": "O moves into the vacancy", "top": "a saddle", "sites": ["In3Zn", "InZn3"], "O_moves_Å": 1.94, "film's_change": {"furthest_move": "O by 1.94 Å", "move_over_0.5_Å": "4 O and 1 Zn", "bonds_broken": "2 In–O and 4 Zn–O", "bonds_made": "3 In–O and 1 Zn–O"}, "moving_O's_metals": "Zn at 1.84 Å (4 O), In at 2.02 Å (4 O)", "atoms_within_3.5_Å_of_the_moving_O_xyz": "O 0.00 0.00 0.00; Zn 1.68 0.61 -0.44; In -1.00 0.35 1.72; In 1.75 -1.91 1.35; O -1.49 -1.62 1.97; Zn -1.51 2.00 -1.70; O 3.08 -0.69 0.29; O 2.26 2.34 0.40; O 0.40 -1.42 -3.03; O 0.09 1.46 3.06; O 0.99 -3.26 -0.20; O 2.50 0.83 -2.24", "imaginary_wavenumber_cm⁻¹": 185, "over_the_lowest_site_eV": {"r²SCAN": 1.36, "HSE06": 1.34, "DD-PBE0": 1.34, "HISS": 1.43, "HSE06, relaxed": 1.34}, "prefactor_from_r²SCAN's_lowest_site_THz": {"100 °C": 5.0, "200 °C": 5.6, "300 °C": 6.0, "400 °C": 6.2}, "share_of_the_network's_resistance_in_r²SCAN": {"100 °C": "0%", "400 °C": "0%"}, "sets_the_barrier_in": ["r²SCAN"]}], "long-range_barrier_eV": {"r²SCAN": 1.35, "HSE06": 1.51, "DD-PBE0": 1.51, "HISS": 1.59, "HSE06, relaxed": 1.51}, "its_range_across_methods": {"eV": 0.23, "percent_of_their_mean": 16}, "that_barrier_plus_the_lowest_site's_formation_energy_eV": {"r²SCAN": 3.0, "HSE06": 3.23, "DD-PBE0": 3.95, "HISS": 4.26, "HSE06, relaxed": 3.29}, "plainly_relaxed_vacancies_over_the_lowest_site_in_r²SCAN_eV": {"least": 0.1, "median": 1.45}, "level_(+2/0)_between_the_lowest_forms,_from_the_conduction_edge_eV": {"r²SCAN": 0.51, "HSE06": 0.36, "DD-PBE0": 0.01, "HISS": 0.07, "HSE06, relaxed": 0.33}, "diffusivity": {"100 °C": {"log10_of_D_in_cm²/s": {"r²SCAN": -18.8, "HSE06": -20.4, "DD-PBE0": -20.6, "HISS": -22.1, "HSE06, relaxed": -20.6}, "range_in_decades": 3.3, "log10_of_D_at_the_edge": {"r²SCAN": -18.8, "HSE06": -20.4, "DD-PBE0": -20.7, "HISS": -22.1, "HSE06, relaxed": -20.6}}, "200 °C": {"log10_of_D_in_cm²/s": {"r²SCAN": -15.1, "HSE06": -16.4, "DD-PBE0": -16.5, "HISS": -17.7, "HSE06, relaxed": -16.5}, "range_in_decades": 2.6, "log10_of_D_at_the_edge": {"r²SCAN": -15.1, "HSE06": -16.4, "DD-PBE0": -16.6, "HISS": -17.7, "HSE06, relaxed": -16.5}}, "300 °C": {"log10_of_D_in_cm²/s": {"r²SCAN": -12.8, "HSE06": -13.8, "DD-PBE0": -13.9, "HSE06, relaxed": -13.9}, "range_in_decades": 2.1, "log10_of_D_at_the_edge": {"r²SCAN": -12.8, "HSE06": -13.8, "HSE06, relaxed": -13.9}}, "400 °C": {"log10_of_D_in_cm²/s": {"r²SCAN": -11.1, "HSE06": -12.0, "DD-PBE0": -12.1, "HISS": -12.8, "HSE06, relaxed": -12.0}, "range_in_decades": 1.7, "log10_of_D_at_the_edge": "the same"}}, "Arrhenius_fit_of_D": {"activation_energy_eV": {"r²SCAN": 1.28, "HSE06": 1.4, "DD-PBE0": 1.42, "HISS": 1.55, "HSE06, relaxed": 1.43}, "log10_of_D0_in_cm²/s": {"r²SCAN": -1.5, "HSE06": -1.5, "DD-PBE0": -1.5, "HISS": -1.2, "HSE06, relaxed": -1.3}}, "notes": ["The defect was undone at 104 minima of charge +2, and gains of up to 1.54 eV were added back at 67 of all 547. Without that, r²SCAN's barrier in the search would be 2.70 eV and not 1.35.", "In the search's r²SCAN a refused minimum lay 0.11 eV (8% of the long-range barrier) under the lowest site, in a film that had relaxed for good, with the gain that was then known added back. It wasn't kept, as its own or a neighbouring minimum's test found a still lower film, though it may not have taken all that gain.", "After those tests another refused minimum of that sort lay 0.29 eV (21% of the long-range barrier) under the lowest that is kept, in the search's r²SCAN. It didn't have the full tests, which most such minima fail."], "run_times": ["rough r²SCAN relaxations of a search, in our DFT code, 374 runs (168 atoms): 71 to 1,370 s each on 4 vCPUs (AMD EPYC, Intel Xeon).", "rough r²SCAN searches for saddles, from guesses or nudged elastic bands, with their descents, in our DFT code, 210 runs (167 atoms): 691 to 5,751 s each on 4 vCPUs (AMD EPYC, Intel Xeon).", "rough r²SCAN nudged elastic bands with twice the images, and their saddles and descents, in our DFT code, 2 runs (167 atoms): 1,390 to 2,121 s each on 8 vCPUs (AMD EPYC, Intel Xeon).", "rough r²SCAN relaxations of a search, in our DFT code, 55 runs (168 atoms): 58 to 941 s each on 8 vCPUs (AMD EPYC, Intel Xeon).", "r²SCAN relaxation and single point, in our DFT code, 7 runs (167 atoms): 171 to 582 s each on 8 vCPUs (AMD EPYC, Intel Xeon).", "single points in HSE06, DD-PBE0, HISS, with the search for lower states, in our DFT code, 15 runs (167 atoms): 631 to 2,214 s each on 16 vCPUs (AMD EPYC, Intel Xeon).", "HSE06 relaxation and single point, in our DFT code, 7 runs (167 atoms): 350 to 1,243 s each on 16 vCPUs (AMD EPYC, Intel Xeon).", "the whole cell's rough r²SCAN force constants, by finite differences, in our DFT code, 14 runs (167 atoms): 6,782 to 27,135 s each on 4 vCPUs (AMD EPYC, Intel Xeon).", "r²SCAN saddle search and single point, in our DFT code, 14 runs (167 atoms): 190 to 640 s each on 8 vCPUs (AMD EPYC, Intel Xeon).", "HSE06 saddle search and single point, in our DFT code, 8 runs (167 atoms): 741 to 2,171 s each on 16 vCPUs (AMD EPYC, Intel Xeon).", "the whole cell's rough r²SCAN force constants, by finite differences, in our DFT code, 7 runs (167 atoms): 129 to 161 s each on one H100.", "single points in HSE06, DD-PBE0, HISS, with the search for lower states, in our DFT code, 6 runs (167 atoms): 42 to 54 s each on one H100.", "HSE06 saddle search and single point, in our DFT code, 6 runs (167 atoms): 30 to 69 s each on one H100.", "the molecule O₂ in each method, in our DFT code (2 atoms): 46 s on one H200."]}